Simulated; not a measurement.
{"material": "I4/mmm Ba₂ZrS₄(001) on Pnma Ca₂Si(001)", "family": "junctions of semiconductors and insulators", "design": {"substrate": "Ca2Si", "film": "Ba2ZrS4", "fit": 1}, "method": "One abrupt interface between two stoichiometric slabs in vacuum, at 0 K, with the film strained to the substrate. Indices are on the axes of each space group's standard setting. Each crystal was relaxed beforehand in r²SCAN+rVV10 in VASP. The learned potential PET-MAD ranked its faces and endings, and with D3 chose the arrangement, and but for magnetic metals and some other magnets set the film's thinning and inner displacements and each slab's far face, which DFT holds as they are. r²SCAN+rVV10 in our DFT code (PAW, 480 eV, dipole correction) relaxed up to 6 Å on each side of the interface, and the same atoms of each slab alone, for up to three pairs of endings. The values are those of the pair with the highest work of separation less the cost of its two cuts, which is the potential's less what the bare slabs gain in DFT. Band edges are those of the unstrained bulk crystals in HSE06, plus any spin–orbit shift from r²SCAN in VASP, lined up by the atoms' potentials in each slab's middle, and followed to the interface along any field there.", "check_against_measurements": {"summary": "The valence offsets were compared with published measurements on 103 pairs, whatever face was measured, and the conduction offsets on 40, many of them derived from measured gaps. They were 0.91 and 0.93 eV off (root mean square). Half of the valence offsets were within 0.38 eV, but 19 missed by over 1 eV, and the worst by 3.9 eV. Sorted afterwards, those with a face that is said to be made neutral by a partly filled plane, or with a warning of a field, did no better than predicting no change, and those with a gap of over 6 eV were about 1.2 eV off. The work and the dipole are unchecked. About a fifth of the library was added after this comparison: most of its magnets, ordered alloys and semimetals, every crystal of over 24 atoms, and those with Pr, Nd or a noble gas.", "properties": {"valence offset": {"bar": "missed, with a mean error in a change of 0.92 eV, against a bar of 0.35 and 1.76 for predicting no change", "least_change_taken_as_resolved": "0.95 eV"}, "conduction offset": {"bar": "missed, with a mean error in a change of 0.70 eV, against a bar of 0.35 and 1.42 for predicting no change", "least_change_taken_as_resolved": "0.95 eV"}}}, "known_limit": "Our DFT code often warns that a k-mesh, which is shifted off Γ, lacks the crystal's symmetry. For 107 bulk crystals with that warning, the HSE06 gaps were within 0.1 eV of VASP's. Its effect on the slabs is untested.", "warnings": ["Nothing tests how far the two crystals would react in time, or whether this interface could be grown. Other faces, endings or oxygen contents can give very different values."], "caution": "Some of these results are doubtful; see the notes after them.", "substrate": {"formula": "Ca2Si", "space_group": "Pnma", "lattice_lengths_A": [7.59, 4.809, 8.998], "face": "(001)", "cells_in_the_ending": 1, "outer_planes_before_relaxing": "Ca, CaSi at 0.8 Å, CaSi at 2.4 Å", "on_the_relaxed_bare_face": "each element's outermost atom lies at a depth of 0.0 Å for Ca and 0.6 Å for Si", "hse06_gap_eV": 0.68, "r2scan_rvv10_gap_without_spin_orbit_coupling_eV": 0.5, "spin_orbit_coupling_included": false, "bare_ionisation_energy_eV": 2.78, "bare_electron_affinity_eV": 2.11}, "film": {"formula": "Ba2ZrS4", "space_group": "I4/mmm", "lattice_lengths_A": [4.958, 4.958, 15.764], "face": "(001)", "cells_in_the_ending": 1, "outer_planes_before_relaxing": "S, Ba at 0.3 Å, ZrS₂ at 2.6 Å", "on_the_relaxed_bare_face": "each element's outermost atom lies at a depth of 0.0 Å for S, 0.4 Å for Ba and 2.5 Å for Zr", "note": "The lattice lengths are the unstrained crystal's, and the bare levels the strained film's.", "hse06_gap_eV": 1.36, "r2scan_rvv10_gap_without_spin_orbit_coupling_eV": 0.9, "spin_orbit_coupling_included": true, "bare_ionisation_energy_eV": 4.94, "bare_electron_affinity_eV": 3.58}, "fit": "3 cells of Ba₂ZrS₄(001) on 2 of Ca₂Si(001), with [010] along [010], in 73.0 Å² and 123 atoms; the film is strained by +2.0% and −3.0% in the plane and +0.5% along its normal", "values": {"valence_offset_eV": -1.95, "conduction_offset_eV": -1.27, "work_of_separation_J_per_m2": 0.89, "shortest_distance_across_A": 2.75, "interface_dipole_eV": 0.21, "alignment": "a broken gap (type III), with the lower conduction edge in Ba₂ZrS₄ and the higher valence edge in Ca₂Si"}, "standard_errors": {"valence_offset_eV": 0.2, "conduction_offset_eV": 0.2, "interface_dipole_eV": 0.2}, "definitions": {"valence_offset_eV": "The film's valence edge less the substrate's.", "conduction_offset_eV": "The film's conduction edge less the substrate's.", "work_of_separation_J_per_m2": "The energy to part the interface into two relaxed slabs, with the film still strained.", "shortest_distance_across_A": "The shortest distance between an atom of the substrate and one of the film.", "interface_dipole_eV": "How far joining raises the film's levels against the substrate's, from where a common vacuum level puts them.", "standard_errors": "Rough allowances for tied endings, a field in a slab, charge in r²SCAN's bands or a semimetal's gap on the k-mesh. They aren't statistical, and leave out the method's own error."}, "search": ["the learned potential PET-MAD, with D3's dispersion, relaxed 32 placings, and has a work of separation of 1.02 J/m² for this one", "Ca₂Si ends, before relaxing and in one cell of its face, in Ca, CaSi at 0.8 Å, CaSi at 2.4 Å", "Ba₂ZrS₄ ends, before relaxing and in one cell of its face, in S, Ba at 0.3 Å, ZrS₂ at 2.6 Å"], "other_endings": [], "bonding": "shortest distance across 2.75 Å (S–Ca, the film's atom first); contacts within 1.17 times their covalent radii and 0.7 Å of both atoms' shortest: S–Ca 6.8 per nm² at 2.75–2.98 Å, Ba–Si 1.4 per nm² at 3.49 Å, Ba–Ca 1.4 per nm² at 3.96 Å", "structure": {"cell_A": [[4.809, 0.0, 0.0], [0.0, 15.18, 0.0], [0.0, 0.0, 57.6]], "symbols": "Ca Si Ca Ca Si Ca Ca Si Ca Ca Si Ca Ca Si Ca Ca Si Ca Ca Si Ca Ca Si Ca Ca Si Ca Ca Si Ca Ca Si Ca Ca Si Ca Ca Si Ca Ca Si Ca Ca Si Ca Ca Si Ca Ca Si Ca Ca Si Ca Ca Si Ca Ca Si Ca S Ba Zr S S Ba S S Ba Zr S S Ba S S Ba Zr S S Ba S S Ba Zr S S Ba S S Ba Zr S S Ba S S Ba Zr S S Ba S S Ba Zr S S Ba S S Ba Zr S S Ba S S Ba Zr S S Ba S", "substrate_atoms": 60, "positions_from_the_learned_potential_A": [[3.61, 3.54, 6.58], [1.2, 1.94, 7.21], [1.19, 6.58, 7.23], [3.61, 1.07, 8.7], [3.6, 5.68, 8.86], [1.2, 3.68, 9.61], [1.21, 7.48, 10.88], [3.61, 1.92, 11.55], [3.61, 4.97, 11.81], [1.2, 2.62, 13.16], [1.2, 5.67, 13.42], [3.61, 0.15, 14.09], [3.61, 3.94, 15.38], [1.2, 1.87, 16.05], [1.2, 6.42, 16.31], [3.61, 1.17, 17.66], [3.61, 5.72, 17.92], [1.2, 3.65, 18.59], [1.2, 7.44, 19.88], [3.61, 1.92, 20.55], [3.61, 4.97, 20.81], [1.2, 2.62, 22.16], [1.2, 5.67, 22.42], [3.61, 0.17, 23.22], [3.61, 3.75, 24.54], [1.2, 1.8, 24.98], [1.2, 6.37, 25.31], [3.61, 0.86, 27.21], [3.6, 5.66, 26.85], [1.2, 3.92, 27.6], [3.61, 11.13, 6.58], [1.2, 9.53, 7.21], [1.19, 14.17, 7.23], [3.61, 8.66, 8.7], [3.6, 13.27, 8.86], [1.2, 11.27, 9.61], [1.21, 15.07, 10.88], [3.61, 9.51, 11.55], [3.61, 12.56, 11.81], [1.2, 10.21, 13.16], [1.2, 13.26, 13.42], [3.61, 7.74, 14.09], [3.61, 11.53, 15.38], [1.2, 9.46, 16.05], [1.2, 14.01, 16.31], [3.61, 8.76, 17.66], [3.61, 13.31, 17.92], [1.2, 11.24, 18.59], [1.2, 15.03, 19.88], [3.61, 9.51, 20.55], [3.61, 12.56, 20.81], [1.2, 10.21, 22.16], [1.2, 13.26, 22.42], [3.61, 7.66, 23.12], [3.61, 11.48, 24.32], [1.2, 9.36, 24.97], [1.2, 14.04, 25.43], [3.6, 8.62, 26.61], [3.61, 12.99, 26.87], [1.2, 11.27, 27.34], [1.2, 5.09, 51.02], [3.61, 7.62, 50.59], [1.2, 5.09, 48.47], [3.61, 5.09, 48.42], [1.21, 7.62, 48.45], [3.61, 7.63, 46.18], [1.2, 10.16, 45.85], [3.61, 7.62, 43.11], [1.2, 10.16, 42.77], [3.61, 7.62, 40.52], [1.2, 7.63, 40.52], [3.61, 5.1, 40.52], [1.2, 5.1, 38.26], [3.61, 7.63, 37.93], [1.2, 5.1, 35.19], [3.61, 7.63, 34.85], [1.2, 10.13, 32.63], [3.61, 10.14, 32.52], [1.21, 7.63, 32.57], [3.61, 7.31, 30.35], [1.21, 10.12, 29.83], [1.2, 0.03, 51.02], [3.61, 2.56, 50.59], [1.2, 0.03, 48.47], [3.61, 0.03, 48.42], [1.21, 2.56, 48.45], [3.61, 2.57, 46.18], [1.2, 5.1, 45.85], [3.61, 2.56, 43.11], [1.2, 5.1, 42.77], [3.61, 2.56, 40.52], [1.2, 2.57, 40.52], [3.61, 0.04, 40.52], [1.2, 0.04, 38.26], [3.61, 2.57, 37.93], [1.2, 0.04, 35.19], [3.61, 2.57, 34.85], [1.2, 5.11, 32.69], [3.61, 5.1, 32.7], [1.21, 2.52, 32.67], [3.6, 2.82, 30.52], [1.21, 5.08, 30.12], [1.2, 10.15, 51.02], [3.61, 12.68, 50.59], [1.2, 10.15, 48.47], [3.61, 10.15, 48.42], [1.21, 12.68, 48.45], [3.61, 12.69, 46.18], [1.2, 0.04, 45.85], [3.61, 12.68, 43.11], [1.2, 0.04, 42.77], [3.61, 12.68, 40.52], [1.2, 12.69, 40.52], [3.61, 10.15, 40.52], [1.2, 10.16, 38.26], [3.61, 12.68, 37.93], [1.2, 10.15, 35.19], [3.61, 12.68, 34.85], [1.2, 0.06, 32.76], [3.6, 0.0, 32.09], [1.21, 12.72, 32.48], [3.61, 12.42, 30.31], [1.2, 1.41, 28.88]], "relaxed_positions_A": [[3.61, 3.54, 6.58], [1.2, 1.94, 7.21], [1.19, 6.58, 7.23], [3.61, 1.07, 8.7], [3.6, 5.68, 8.86], [1.2, 3.68, 9.61], [1.21, 7.48, 10.88], [3.61, 1.92, 11.55], [3.61, 4.97, 11.81], [1.2, 2.62, 13.16], [1.2, 5.67, 13.42], [3.61, 0.15, 14.09], [3.61, 3.94, 15.38], [1.2, 1.87, 16.05], [1.2, 6.42, 16.31], [3.61, 1.17, 17.66], [3.61, 5.72, 17.92], [1.2, 3.65, 18.59], [1.2, 7.44, 19.88], [3.61, 1.92, 20.55], [3.61, 4.97, 20.81], [1.2, 2.62, 22.16], [1.2, 5.67, 22.42], [3.61, 0.17, 23.21], [3.61, 3.76, 24.53], [1.2, 1.77, 24.99], [1.2, 6.39, 25.31], [3.61, 0.84, 27.21], [3.61, 5.67, 26.85], [1.2, 3.93, 27.62], [3.61, 11.13, 6.58], [1.2, 9.53, 7.21], [1.19, 14.17, 7.23], [3.61, 8.66, 8.7], [3.6, 13.27, 8.86], [1.2, 11.27, 9.61], [1.21, 15.07, 10.88], [3.61, 9.51, 11.55], [3.61, 12.56, 11.81], [1.2, 10.21, 13.16], [1.2, 13.26, 13.42], [3.61, 7.74, 14.09], [3.61, 11.53, 15.38], [1.2, 9.46, 16.05], [1.2, 14.01, 16.31], [3.61, 8.76, 17.66], [3.61, 13.31, 17.92], [1.2, 11.24, 18.59], [1.2, 15.03, 19.88], [3.61, 9.51, 20.55], [3.61, 12.56, 20.81], [1.2, 10.21, 22.16], [1.2, 13.26, 22.42], [3.61, 7.67, 23.12], [3.61, 11.47, 24.33], [1.2, 9.38, 24.97], [1.2, 14.0, 25.44], [3.61, 8.65, 26.64], [3.61, 12.96, 26.9], [1.2, 11.27, 27.38], [1.2, 5.08, 51.02], [3.61, 7.61, 50.59], [1.2, 5.09, 48.48], [3.61, 5.08, 48.42], [1.21, 7.61, 48.45], [3.61, 7.62, 46.19], [1.2, 10.15, 45.85], [3.61, 7.62, 43.11], [1.2, 10.15, 42.78], [3.61, 7.62, 40.52], [1.2, 7.62, 40.52], [3.61, 5.09, 40.52], [1.2, 5.09, 38.27], [3.61, 7.62, 37.93], [1.2, 5.09, 35.19], [3.61, 7.62, 34.86], [1.2, 10.1, 32.63], [3.61, 10.11, 32.52], [1.2, 7.62, 32.6], [3.61, 7.3, 30.36], [1.2, 10.1, 29.87], [1.2, 0.02, 51.02], [3.61, 2.55, 50.59], [1.2, 0.03, 48.48], [3.61, 0.02, 48.42], [1.21, 2.55, 48.45], [3.61, 2.56, 46.19], [1.2, 5.09, 45.85], [3.61, 2.56, 43.11], [1.2, 5.09, 42.78], [3.61, 2.56, 40.52], [1.2, 2.56, 40.52], [3.61, 0.03, 40.52], [1.2, 0.03, 38.27], [3.61, 2.56, 37.93], [1.2, 0.03, 35.19], [3.61, 2.56, 34.86], [1.2, 5.09, 32.68], [3.61, 5.09, 32.71], [1.2, 2.52, 32.69], [3.61, 2.81, 30.54], [1.2, 5.08, 30.13], [1.2, 10.14, 51.02], [3.61, 12.67, 50.59], [1.2, 10.15, 48.48], [3.61, 10.14, 48.42], [1.21, 12.67, 48.45], [3.61, 12.68, 46.19], [1.2, 0.03, 45.85], [3.61, 12.68, 43.11], [1.2, 0.03, 42.78], [3.61, 12.68, 40.52], [1.2, 12.68, 40.52], [3.61, 10.15, 40.52], [1.2, 10.15, 38.27], [3.61, 12.68, 37.93], [1.2, 10.15, 35.19], [3.61, 12.68, 34.86], [1.2, 0.04, 32.76], [3.61, 0.0, 32.07], [1.2, 12.71, 32.51], [3.61, 12.4, 30.34], [1.2, 1.42, 28.86]], "largest_force_eV_per_A": 0.028}, "notes_on_the_results": {"warnings": ["The slab of Ba₂ZrS₄ carries a field, by which its levels are put 0.34 eV lower at the interface than in its middle. The values are less sure for that.", "In r²SCAN's narrower gaps the two crystals' bands overlap, so charge that passes between them may make the offsets too small.", "The joined cell has rearranged, moving an atom of S in Ba₂ZrS₄ by 1.8 Å, and another search could end elsewhere.", "The crystals have begun to react or mix, and the values include that. These atoms have lost at least half of their shortest bonds to their own crystal, and are bonded to the other: 1 S of Ba₂ZrS₄ (from Zr to Ca)."]}, "run_times": ["structure search with the learned potential PET-MAD and D3 (123 atoms): 168 s on 16 vCPUs (AMD EPYC).", "r²SCAN+rVV10 potentials and edges of a bulk crystal in our DFT code, 2 runs (7 to 12 atoms): 7 s each on 16 vCPUs (AMD EPYC).", "HSE06 band edges of a bulk crystal in our DFT code, 2 runs (7 to 12 atoms): 10 to 19 s each on 16 vCPUs (AMD EPYC, Intel Xeon).", "r²SCAN+rVV10 relaxation of a slab in our DFT code, 3 runs (60 to 123 atoms): 32 to 425 s each on 16 vCPUs (AMD EPYC, Intel Xeon).", "r²SCAN+rVV10 single point of a slab in our DFT code, 3 runs (60 to 123 atoms): 43 to 584 s each on 16 vCPUs (AMD EPYC, Intel Xeon)."]}